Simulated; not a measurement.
{"material": "P-3m1 CaCd₂Sb₂(0001) on Fm-3m RaF₂(111)", "family": "junctions of semiconductors and insulators", "design": {"substrate": "RaF2", "film": "CaCd2Sb2", "fit": 1}, "method": "One abrupt interface between two stoichiometric slabs in vacuum, at 0 K, with the film strained to the substrate. Indices are on the axes of each space group's standard setting. Each crystal was relaxed beforehand in r²SCAN+rVV10 in VASP. The learned potential PET-MAD ranked its faces and endings, and with D3 chose the arrangement, and but for magnetic metals and some other magnets set the film's thinning and inner displacements and each slab's far face, which DFT holds as they are. r²SCAN+rVV10 in our DFT code (PAW, 480 eV, dipole correction) relaxed up to 6 Å on each side of the interface, and the same atoms of each slab alone, for up to three pairs of endings. The values are those of the pair with the highest work of separation less the cost of its two cuts, which is the potential's less what the bare slabs gain in DFT. Band edges are those of the unstrained bulk crystals in HSE06, plus any spin–orbit shift from r²SCAN in VASP, lined up by the atoms' potentials in each slab's middle, and followed to the interface along any field there.", "check_against_measurements": {"summary": "The valence offsets were compared with published measurements on 103 pairs, whatever face was measured, and the conduction offsets on 40, many of them derived from measured gaps. They were 0.91 and 0.93 eV off (root mean square). Half of the valence offsets were within 0.38 eV, but 19 missed by over 1 eV, and the worst by 3.9 eV. Sorted afterwards, those with a face that is said to be made neutral by a partly filled plane, or with a warning of a field, did no better than predicting no change, and those with a gap of over 6 eV were about 1.2 eV off. The work and the dipole are unchecked. About a fifth of the library was added after this comparison: most of its magnets, ordered alloys and semimetals, every crystal of over 24 atoms, and those with Pr, Nd or a noble gas.", "properties": {"valence offset": {"bar": "missed, with a mean error in a change of 0.92 eV, against a bar of 0.35 and 1.76 for predicting no change", "least_change_taken_as_resolved": "0.95 eV"}, "conduction offset": {"bar": "missed, with a mean error in a change of 0.70 eV, against a bar of 0.35 and 1.42 for predicting no change", "least_change_taken_as_resolved": "0.95 eV"}}}, "warnings": ["Nothing tests how far the two crystals would react in time, or whether this interface could be grown. Other faces, endings or oxygen contents can give very different values."], "substrate": {"formula": "RaF2", "space_group": "Fm-3m", "lattice_lengths_A": [6.355, 6.355, 6.355], "face": "(111)", "cells_in_the_ending": 1, "outer_planes_before_relaxing": "F, Ra at 0.9 Å, F at 1.8 Å", "on_the_relaxed_bare_face": "each element's outermost atom lies at a depth of 0.0 Å for F and 0.8 Å for Ra", "hse06_gap_eV": 7.8, "r2scan_rvv10_gap_without_spin_orbit_coupling_eV": 6.5, "spin_orbit_coupling_included": true, "bare_ionisation_energy_eV": 8.53, "bare_electron_affinity_eV": 0.73}, "film": {"formula": "CaCd2Sb2", "space_group": "P-3m1", "lattice_lengths_A": [4.666, 4.666, 7.579], "face": "(0001)", "cells_in_the_ending": 1, "outer_planes_before_relaxing": "Cd, Sb at 1.0 Å, Ca at 2.8 Å", "on_the_relaxed_bare_face": "each element's outermost atom lies at a depth of 0.0 Å for Cd, 0.7 Å for Sb and 2.7 Å for Ca", "note": "The lattice lengths are the unstrained crystal's, and the bare levels the strained film's.", "hse06_gap_eV": 0.58, "r2scan_rvv10_gap_without_spin_orbit_coupling_eV": 0.54, "spin_orbit_coupling_included": true, "bare_ionisation_energy_eV": 3.63, "bare_electron_affinity_eV": 3.05}, "fit": "1 cell of CaCd₂Sb₂(0001) on 1 of RaF₂(111), with [1-210] along [10-1], in 17.5 Å² and 30 atoms; the film is strained by −3.7% and −3.7% in the plane and +2.8% along its normal", "values": {"valence_offset_eV": 6.03, "conduction_offset_eV": -1.19, "work_of_separation_J_per_m2": 0.7, "shortest_distance_across_A": 2.33, "interface_dipole_eV": 1.14, "alignment": "straddling (type I), with the lower conduction edge in CaCd₂Sb₂ and the higher valence edge in CaCd₂Sb₂"}, "standard_errors": {}, "definitions": {"valence_offset_eV": "The film's valence edge less the substrate's.", "conduction_offset_eV": "The film's conduction edge less the substrate's.", "work_of_separation_J_per_m2": "The energy to part the interface into two relaxed slabs, with the film still strained.", "shortest_distance_across_A": "The shortest distance between an atom of the substrate and one of the film.", "interface_dipole_eV": "How far joining raises the film's levels against the substrate's, from where a common vacuum level puts them."}, "search": ["the learned potential PET-MAD, with D3's dispersion, relaxed 32 placings, and has a work of separation of 0.90 J/m² for this one", "RaF₂ ends, before relaxing and in one cell of its face, in F, Ra at 0.9 Å, F at 1.8 Å", "CaCd₂Sb₂ ends, before relaxing and in one cell of its face, in Cd, Sb at 1.0 Å, Ca at 2.8 Å"], "other_endings": [], "bonding": "shortest distance across 2.33 Å (Cd–F, the film's atom first); contacts within 1.17 times their covalent radii and 0.7 Å of both atoms' shortest: Cd–F 5.7 per nm² at 2.33 Å", "structure": {"cell_A": [[4.494, 0.0, 0.0], [-2.247, 3.892, 0.0], [0.0, 0.0, 53.76]], "symbols": "F Ra F F Ra F F Ra F F Ra F F Ra F Cd Sb Ca Sb Cd Cd Sb Ca Sb Cd Cd Sb Ca Sb Cd", "substrate_atoms": 15, "positions_from_the_learned_potential_A": [[2.24, 1.29, 7.13], [-0.01, 2.59, 7.89], [2.24, 3.89, 8.91], [0.0, 2.6, 10.66], [0.0, 0.0, 11.67], [2.25, 1.3, 12.59], [0.0, 0.0, 14.42], [2.25, 1.3, 15.34], [0.0, 2.59, 16.26], [2.25, 1.3, 18.09], [-0.0, 2.59, 19.1], [4.49, 0.0, 19.98], [0.0, 2.61, 21.76], [4.49, 0.01, 22.88], [2.24, 1.31, 23.37], [-0.01, 2.61, 46.63], [2.24, 1.32, 45.92], [-0.01, 0.02, 43.94], [-0.01, 2.61, 42.11], [2.24, 1.32, 41.01], [-0.01, 2.61, 39.1], [2.24, 1.32, 38.0], [-0.01, 0.02, 36.16], [-0.01, 2.61, 34.32], [2.24, 1.32, 33.22], [-0.01, 2.61, 31.31], [2.24, 1.31, 30.21], [4.48, 0.01, 28.45], [-0.01, 2.61, 26.41], [2.24, 1.31, 25.78]], "relaxed_positions_A": [[2.24, 1.29, 7.13], [-0.01, 2.59, 7.89], [2.24, 3.89, 8.91], [0.0, 2.6, 10.66], [0.0, 0.0, 11.67], [2.25, 1.3, 12.59], [0.0, 0.0, 14.42], [2.25, 1.3, 15.34], [0.0, 2.59, 16.26], [2.25, 1.3, 18.09], [0.0, 2.59, 19.01], [4.49, 0.0, 19.96], [0.0, 2.6, 21.73], [4.49, 0.0, 22.67], [2.25, 1.3, 23.38], [-0.01, 2.6, 46.68], [2.23, 1.31, 45.97], [-0.01, 0.01, 43.99], [-0.01, 2.61, 42.16], [2.24, 1.31, 41.06], [-0.01, 2.61, 39.16], [2.24, 1.31, 38.06], [-0.01, 0.01, 36.21], [-0.01, 2.61, 34.37], [2.24, 1.31, 33.27], [-0.01, 2.61, 31.36], [2.23, 1.31, 30.28], [4.48, 0.01, 28.43], [-0.0, 2.6, 26.5], [2.24, 1.31, 25.71]], "largest_force_eV_per_A": 0.016}, "run_times": ["structure search with the learned potential PET-MAD and D3 (30 atoms): 81 s on 16 vCPUs (AMD EPYC).", "r²SCAN+rVV10 potentials and edges of a bulk crystal in our DFT code (3 atoms): 5 s on 16 vCPUs (AMD EPYC).", "HSE06 band edges of a bulk crystal in our DFT code (3 atoms): 33 s on 16 vCPUs (AMD EPYC).", "r²SCAN+rVV10 potentials and edges of a bulk crystal in our DFT code (5 atoms): 4 s on 16 vCPUs (AMD EPYC).", "HSE06 band edges of a bulk crystal in our DFT code (5 atoms): 7 s on 16 vCPUs (AMD EPYC).", "r²SCAN+rVV10 relaxation of a slab in our DFT code, 2 runs (15 to 30 atoms): 61 to 651 s each on 16 vCPUs (AMD EPYC, Intel Xeon).", "r²SCAN+rVV10 single point of a slab in our DFT code, 2 runs (15 to 30 atoms): 16 to 221 s each on 16 vCPUs (AMD EPYC, Intel Xeon).", "r²SCAN+rVV10 relaxation of a slab in our DFT code (15 atoms): 19 s on 16 vCPUs (AMD EPYC).", "r²SCAN+rVV10 single point of a slab in our DFT code (15 atoms): 20 s on 16 vCPUs (Intel Xeon)."]}